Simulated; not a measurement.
{"series": "Covers on the 0.63 nm (110) film of RuAl (CsCl type)", "what_changes": "the element on its upper face, at 7.9 atoms per nm²", "about": "These values are gathered from the members' own records, and the series may have further members that aren't given here. A pair of members is compared in the methods that have both. The methods disagree on it if two put it in opposite orders, each by more than any stated margin, and it's otherwise too close to tell if one is within that margin. Signs are counted likewise. A percentage is null where the mean size is within the margin. Agreement between methods doesn't show that they're right.", "quantities": [{"quantity": "the change in the ballistic conductance along [001], in % of the bare film's", "methods_and_checks": ["Plane-wave DFT in VASP, for perfect, free-standing cuts through the crystal, relaxed in r²SCAN, and scaled to each other method's lattice. The cover has one atom in each repeat of the bare film, or 7.9 per nm². It's perfectly ordered, so it changes the bands but scatters nothing. Its atoms lie 3.0 Å apart, in rows that are 4.2 Å apart and run at 0° to [001] and 90° to [1-10]. Sizes are nominal. The ballistic conductance counts the open channels at 300 K, and isn't a resistivity. It hasn't been checked against measurements."], "members": [{"member": "Cl", "note": "It has moments in r²SCAN, unlike the bulk in these runs. r²SCAN tends to overestimate a metal's moments, so they may be too large or spurious. The methods differ by over half on the largest moment, which is part of their spread. Cl atoms this close in their rows probably repel one another, so they bind more weakly than in a sparser cover, and their overlap may be much of the change in conductance.", "r²SCAN": -15.0, "PBEsol": -11.0, "RPBE": -12.0}, {"member": "F", "r²SCAN": -13.0, "PBEsol": -12.0, "RPBE": -14.0}, {"member": "H", "note": "It has moments in r²SCAN, unlike the bulk in these runs. r²SCAN tends to overestimate a metal's moments, so they may be too large or spurious. The methods differ by over half on the largest moment, which is part of their spread.", "r²SCAN": -5.0, "PBEsol": -4.0, "RPBE": -2.0}, {"member": "N", "r²SCAN": -27.0, "PBEsol": -24.0, "RPBE": -27.0}, {"member": "O", "note": "It has moments in r²SCAN, unlike the bulk in these runs. r²SCAN tends to overestimate a metal's moments, so they may be too large or spurious. The methods differ by over half on the largest moment, which is part of their spread.", "r²SCAN": -1.0, "PBEsol": 14.0, "RPBE": 15.0}], "agreement": {"margin": 3.0, "all methods": {"on_each_member's_sign": {"agree": 3, "disagree": 0, "too_close_to_tell": 2}, "on_each_pair's_order": {"agree": 9, "disagree": 0, "too_close_to_tell": 1}}, "PBEsol against r²SCAN": {"on_each_member's_sign": {"agree": 4, "disagree": 0, "too_close_to_tell": 1}, "on_each_pair's_order": {"agree": 9, "disagree": 0, "too_close_to_tell": 1}, "mean_difference": 4.8, "mean_absolute_difference_as_percent_of_the_mean_size": 39.3, "mean_absolute_difference_in_changes_between_members_as_percent_of_their_mean_size": 50.0}, "RPBE against r²SCAN": {"on_each_member's_sign": {"agree": 3, "disagree": 0, "too_close_to_tell": 2}, "on_each_pair's_order": {"agree": 9, "disagree": 0, "too_close_to_tell": 1}, "mean_difference": 4.2, "mean_absolute_difference_as_percent_of_the_mean_size": 37.7, "mean_absolute_difference_in_changes_between_members_as_percent_of_their_mean_size": 59.7}}}, {"quantity": "the change in the ballistic conductance along [1-10], in % of the bare film's", "methods_and_checks": ["Plane-wave DFT in VASP, for perfect, free-standing cuts through the crystal, relaxed in r²SCAN, and scaled to each other method's lattice. The cover has one atom in each repeat of the bare film, or 7.9 per nm². It's perfectly ordered, so it changes the bands but scatters nothing. Its atoms lie 3.0 Å apart, in rows that are 4.2 Å apart and run at 0° to [001] and 90° to [1-10]. Sizes are nominal. The ballistic conductance counts the open channels at 300 K, and isn't a resistivity. It hasn't been checked against measurements."], "members": [{"member": "Cl", "note": "It has moments in r²SCAN, unlike the bulk in these runs. r²SCAN tends to overestimate a metal's moments, so they may be too large or spurious. The methods differ by over half on the largest moment, which is part of their spread. Cl atoms this close in their rows probably repel one another, so they bind more weakly than in a sparser cover, and their overlap may be much of the change in conductance.", "r²SCAN": -48.0, "PBEsol": -43.0, "RPBE": -43.0}, {"member": "F", "r²SCAN": -28.0, "PBEsol": -26.0, "RPBE": -27.0}, {"member": "H", "note": "It has moments in r²SCAN, unlike the bulk in these runs. r²SCAN tends to overestimate a metal's moments, so they may be too large or spurious. The methods differ by over half on the largest moment, which is part of their spread.", "r²SCAN": -18.0, "PBEsol": -18.0, "RPBE": -16.0}, {"member": "N", "r²SCAN": -53.0, "PBEsol": -53.0, "RPBE": -53.0}, {"member": "O", "note": "It has moments in r²SCAN, unlike the bulk in these runs. r²SCAN tends to overestimate a metal's moments, so they may be too large or spurious. The methods differ by over half on the largest moment, which is part of their spread.", "r²SCAN": -22.0, "PBEsol": -10.0, "RPBE": -8.0}], "agreement": {"margin": 3.0, "all methods": {"on_each_member's_sign": {"agree": 5, "disagree": 0}, "on_each_pair's_order": {"agree": 9, "disagree": 1}}, "PBEsol against r²SCAN": {"on_each_member's_sign": {"agree": 5, "disagree": 0}, "on_each_pair's_order": {"agree": 9, "disagree": 1}, "mean_difference": 3.8, "mean_absolute_difference_as_percent_of_the_mean_size": 11.2, "mean_absolute_difference_in_changes_between_members_as_percent_of_their_mean_size": 30.2}, "RPBE against r²SCAN": {"on_each_member's_sign": {"agree": 5, "disagree": 0}, "on_each_pair's_order": {"agree": 9, "disagree": 1}, "mean_difference": 4.4, "mean_absolute_difference_as_percent_of_the_mean_size": 13.0, "mean_absolute_difference_in_changes_between_members_as_percent_of_their_mean_size": 33.3}}}]}